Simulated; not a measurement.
{"material": "amorphous C₈₂H₁₈ at 2.223 g/cm³", "nominal_atomic_percent": {"C": 82.0, "H": 18.0}, "how_its_cells_were_made": "Learned potentials, and not DFT, cooled six melts of 100 to 160 atoms. What became of them is those potentials' outcome in so small a cell, and needn't hold for a real film.", "no_result": "Its thermal conductivity was to be calculated by the theory of Allen and Feldman, in r²SCAN+rVV10 by the DFT code. Our mean needs 3 amorphous cells with a value, and it had 0.", "notes_on_the_results": {"remarks": ["6 of the 6 melts ended with crystallites or stacked layers, and are left out."]}}